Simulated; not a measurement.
{"property": "how strain changes a point defect's energies", "host": "β-Si3N4", "formula": "Si3N4", "defect": "Au on a site of Si", "symbol": "Au_Si", "method": "Plane-wave PAW DFT, in a supercell of 168 sites with one k-point away from Γ, Gaussian smearing of 0.01 eV and no symmetry, at 0 K and without vibrations, dispersion or spin–orbit coupling. Each charge starts from its own lowest site, structure and spin, which a search of many sites, rebonded shapes and random moves had found in r²SCAN and HSE06, without strain. HSE06 relaxed the atoms to 0.005 eV/Å without strain, and to 0.01 at each strain of the series. DD-r²SCAN and r²SCAN each moved the atoms again, without strain. Each method has its own lattice and elastic constants, and its cutoff's middle is 510 eV in HSE06, 570 eV in DD-r²SCAN and 570 eV in r²SCAN. DD-r²SCAN is a dielectric-dependent global hybrid on r²SCAN, whose 24.8% of exact exchange is the inverse of r²SCAN's optical permittivity. Each relaxed cell was searched for lower electronic states, with an open shell's net spin held. A strained one starts from the unstrained structure and magnetic order, so another form may come lower under strain. Dipoles come from the stress less the perfect supercell's, averaged over the defect's own symmetry. Charged formation energies have Kumagai and Oba's correction, with r²SCAN's static permittivity and its slope in the strain. Their dipoles take the band edge's own slope, in place of the program's estimated offset.", "known_error": "Against measurements, and as a share of their mean size, HSE06 missed the volumes of 12 dopants in Si, Ge, GaAs and diamond by 20% on average, the pressure shifts of 16 levels in Si, Ge, GaAs and InP by 19%, and the traceless dipoles of 6 defects in Si and diamond by 26%, with every clear sign right. Most of those levels' shifts are largely the band's own. No other host was checked, and so no oxide or nitride.", "definitions": "Strain and stress are positive in tension. The conventional cell's a lies along x and its b in the plane of x and y, and tensors are listed as xx, yy, zz, yz, xz and xy. The elastic dipole is minus the formation energy's slope in the strain, with the atoms' chemical potentials fixed. The relaxation volume is that energy's slope in the pressure, where 1 Å³ is 6.24 meV/GPa. It's the crystal's change of volume at a fixed number of sites. An atom's listed neighbours are only its nearest, and may leave out bonds that are over about a tenth longer. A charged defect's values depend on where its electrons go, and have the Fermi level tied to the valence band's top unless they name the conduction band. Where a strain splits either edge, dipoles and slopes take its mean, while the series takes the highest valence state and the lowest conduction one. Under biaxial strain the crystal is a film on the named plane with a free face, and under uniaxial stress a bar along the named direction with free sides, both by linear elasticity. Slopes are for the printed orientation under each equivalent plane or direction. The series takes at each sign the one that lowers the energy most, as if the defect could turn. Each charge is oriented and turned by itself, so the difference of two charges' printed slopes needn't be a level's. The values hold only for the printed form and its copies under the host's symmetry. Any form on an unlike site or along an unlike bond wasn't strained, though it can lie close in energy and have slopes of the other sign.", "notes": ["At the charge -1: Another spin lay close in the search, so the spin is uncertain.", "By the search it can also take the charge 0 and +1, at which it wasn't strained.", "All the methods share a supercell and k-point that needn't have the host's symmetry. Where an unpaired electron has nearly equal orbitals to choose from, that can pick one or turn the dipole."], "host_crystal": {"space_group": "P6_3/m", "a_b_c_Å": {"HSE06": [7.598, 7.598, 2.903], "DD-r²SCAN": [7.566, 7.566, 2.892], "r²SCAN": [7.605, 7.605, 2.906]}, "volume_per_atom_Å3": {"HSE06": 10.36, "DD-r²SCAN": 10.24, "r²SCAN": 10.4}, "bulk_modulus_GPa": {"HSE06": 257, "DD-r²SCAN": 269, "r²SCAN": 254}, "elastic_constants_in_HSE06_GPa": {"C11": 439, "C12": 199, "C13": 116, "C33": 571, "C44": 109, "C66": 120}, "band_gap_eV": {"HSE06": 5.78, "DD-r²SCAN": 7.01, "r²SCAN": 4.99}, "gap_under_pressure_meV_per_GPa": {"HSE06": 13.8, "DD-r²SCAN": 14.1, "r²SCAN": 14.4}, "dipole_to_add_per_unit_charge_for_the_conduction_band_in_HSE06_eV": [-4.3, -4.3, 21.1, 0.0, 0.0, 0.0]}, "states": [{"charge": -1, "net_spin_μB": 0, "structure_in_HSE06": {"point_group_within_0.1_Å": "1", "in_words": "One Au has 4 N at 1.96 to 2.21 Å and 1 Si at 2.71 Å, and lies 0.38 Å from a site of Si, which in the perfect crystal has 4 neighbours at a mean 1.73 Å. The host's other largest moves are N by 0.52 Å and N by 0.43 Å.", "nearest_atoms_Å": ["Au 0.00 0.00 0.00", "N -1.81 -0.52 -0.53", "N 1.33 0.04 1.45", "N -0.20 2.06 -0.22", "N 1.03 -0.37 -1.92", "Si 0.21 0.31 2.69"]}, "Bader_charges_and_volumes_in_HSE06": "Au +0.87 e and 15.9 Å³; the perfect host's N -2.39 e and 15.7 Å³; the perfect host's Si +3.19 e and 3.2 Å³", "elastic_dipole_eV": {"HSE06": [22.7, 10.0, 18.4, 4.5, 4.8, -2.7], "DD-r²SCAN": [24.1, 9.7, 19.6, 4.6, 5.0, -2.6], "r²SCAN": [23.5, 11.2, 18.8, 4.5, 4.8, -2.6]}, "relaxation_volume_Å3": {"HSE06": 10.6, "DD-r²SCAN": 10.6, "r²SCAN": 11.2}, "relaxation_volume_with_the_Fermi_level_at_the_conduction_band_Å3": {"HSE06": 8.4, "DD-r²SCAN": 8.3, "r²SCAN": 8.9}, "slopes_of_the_formation_energy": {"meV_per_%_of_biaxial_strain": {"(0 0 1)": {"HSE06": -252, "DD-r²SCAN": -259, "r²SCAN": -273}}, "meV_per_%_of_strain_under_uniaxial_stress": {"[1 0 0]": {"HSE06": -163, "DD-r²SCAN": -177, "r²SCAN": -166}, "[1 1 0]": {"HSE06": 6, "DD-r²SCAN": 9, "r²SCAN": -3}, "[0 1 0]": {"HSE06": -61, "DD-r²SCAN": -56, "r²SCAN": -67}}}}, {"charge": -2, "net_spin_μB": 1, "structure_in_HSE06": {"point_group_within_0.04_Å": "1", "in_words": "One Au has 4 N at 2.04 to 2.15 Å, and lies 0.19 Å from a site of Si, which in the perfect crystal has 4 neighbours at a mean 1.73 Å. The host's other largest moves are N by 0.51 Å, N by 0.37 Å and N by 0.36 Å. The largest moments, in μB, are 0.48 on Au and 0.22 on N.", "nearest_atoms_Å": ["Au 0.00 0.00 0.00", "N 1.97 -0.50 0.14", "N -1.11 -0.30 -1.71", "N 0.28 2.07 0.11", "N -0.99 -0.37 1.87"]}, "Bader_charges_and_volumes_in_HSE06": "Au +0.61 e and 18.6 Å³", "elastic_dipole_eV": {"HSE06": [28.5, 16.0, 27.0, -0.7, 0.8, 4.6], "DD-r²SCAN": [29.8, 16.5, 28.7, -0.5, 0.7, 4.7], "r²SCAN": [29.0, 15.4, 26.5, -0.9, 1.3, 4.6]}, "relaxation_volume_Å3": {"HSE06": 14.8, "DD-r²SCAN": 14.8, "r²SCAN": 14.8}, "relaxation_volume_with_the_Fermi_level_at_the_conduction_band_Å3": {"HSE06": 10.4, "DD-r²SCAN": 10.3, "r²SCAN": 10.2}, "slopes_of_the_formation_energy": {"meV_per_%_of_biaxial_strain": {"(0 0 1)": {"HSE06": -334, "DD-r²SCAN": -349, "r²SCAN": -338}}, "meV_per_%_of_strain_under_uniaxial_stress": {"[1 0 0]": {"HSE06": -185, "DD-r²SCAN": -195, "r²SCAN": -195}, "[1 1 0]": {"HSE06": -108, "DD-r²SCAN": -111, "r²SCAN": -106}, "[0 1 0]": {"HSE06": 4, "DD-r²SCAN": 5, "r²SCAN": 8}}}}, {"charge": -3, "net_spin_μB": 0, "structure_in_HSE06": {"point_group_within_0.1_Å": "1", "in_words": "One Au has 2 N at 2.01 to 2.05 Å, 1 N at 2.26 Å and 1 Si at 2.51 Å, and lies 0.61 Å from a site of Si, which in the perfect crystal has 4 neighbours at a mean 1.73 Å. One N lies between the sites, with 2 Si at 1.67 to 1.71 Å and 1 Au at 2.05 Å. A site of N, which in the perfect crystal has 3 neighbours at a mean 1.73 Å, is empty, with 1 Au at 1.33 Å, 1 Si at 1.67 Å and 1 Si at 1.86 Å from its middle. The host's other largest moves are N by 0.37 Å.", "nearest_atoms_Å": ["N -0.67 0.20 -0.62", "Au 0.73 -0.09 0.84", "Si -1.62 -1.13 -0.26", "Si 0.70 0.40 -1.62", "N 2.69 -0.26 1.27", "N -0.22 -0.15 2.89"]}, "Bader_charges_and_volumes_in_HSE06": "Au +0.25 e and 20.7 Å³; N -2.12 e and 12.7 Å³", "elastic_dipole_eV": {"HSE06": [26.7, 16.3, 24.9, -1.8, 0.6, 5.9], "DD-r²SCAN": [29.5, 16.2, 27.6, -1.3, 0.6, 6.0], "r²SCAN": [26.4, 16.2, 23.4, -2.2, 0.4, 6.1]}, "relaxation_volume_Å3": {"HSE06": 14.1, "DD-r²SCAN": 14.5, "r²SCAN": 13.8}, "relaxation_volume_with_the_Fermi_level_at_the_conduction_band_Å3": {"HSE06": 7.4, "DD-r²SCAN": 7.7, "r²SCAN": 6.9}, "slopes_of_the_formation_energy": {"meV_per_%_of_biaxial_strain": {"(0 0 1)": {"HSE06": -328, "DD-r²SCAN": -346, "r²SCAN": -333}}, "meV_per_%_of_strain_under_uniaxial_stress": {"[1 0 0]": {"HSE06": -169, "DD-r²SCAN": -195, "r²SCAN": -169}, "[1 1 0]": {"HSE06": -130, "DD-r²SCAN": -126, "r²SCAN": -134}, "[0 1 0]": {"HSE06": 15, "DD-r²SCAN": 22, "r²SCAN": 15}}}}], "levels": [{"transition": "(-1/-2)", "above_the_valence_band_eV": {"HSE06": 2.41, "DD-r²SCAN": 2.85, "r²SCAN": 1.92}, "growth_of_its_distance_from_the_valence_band_meV_per_GPa": {"HSE06": 26, "DD-r²SCAN": 27, "r²SCAN": 22}, "growth_of_its_distance_from_the_conduction_band_meV_per_GPa": {"HSE06": -12, "DD-r²SCAN": -13, "r²SCAN": -8}}, {"transition": "(-2/-3)", "above_the_valence_band_eV": {"HSE06": 3.35, "DD-r²SCAN": 3.98, "r²SCAN": 2.72}, "growth_of_its_distance_from_the_valence_band_meV_per_GPa": {"HSE06": -5, "DD-r²SCAN": -2, "r²SCAN": -6}, "growth_of_its_distance_from_the_conduction_band_meV_per_GPa": {"HSE06": 18, "DD-r²SCAN": 16, "r²SCAN": 21}}], "agreement_of_the_methods": "Each of the defect's volumes and slopes has 3 methods. Of the 21 that aren't close to zero, they differ on the sign of 1 (the uniaxial slope for the charge -1 on [1 1 0]), and their range is a median 7% of the largest size. They agree on the order of the charges' volumes.", "series_in_HSE06": {"hydrostatic_pressure": {"volume_change_%": [-1.5, 0.0, 1.5], "pressure_GPa": [3.96, 0.0, -3.74], "band_gap_eV": [5.837, 5.784, 5.731], "charge_-1": {"change_in_formation_energy_meV": [252, 0, -256], "mean_distance_from_Au_to_its_3_nearest_N_Å": [1.993, 2.001, 2.01]}, "charge_-2": {"change_in_formation_energy_meV": [347, 0, -356], "mean_distance_from_Au_to_its_4_nearest_N_Å": [2.079, 2.085, 2.093]}, "charge_-3": {"change_in_formation_energy_meV": [309, 0, -340], "mean_distance_from_Au_to_its_2_nearest_N_Å": [2.026, 2.029, 2.032]}, "(-1/-2)_above_the_valence_band_eV": [2.506, 2.411, 2.312], "(-2/-3)_above_the_valence_band_eV": [3.312, 3.35, 3.366]}, "biaxial_strain_on_(0 0 1)": {"strain_%": [-2.0, -1.0, 0.0, 1.0, 2.0], "stress_GPa": [-12.24, -6.02, 0.0, 5.8, 11.34], "volume_change_per_unit_strain": 1.59, "band_gap_eV": [5.433, 5.61, 5.784, 5.918, 5.763], "rise_of_the_valence_top_beyond_its_mean_slope_meV": [2, 1, 0, 1, 4], "charge_-1": {"change_in_formation_energy_meV": [420, 232, 0, -269, -571], "mean_distance_from_Au_to_its_3_nearest_N_Å": [1.981, 1.989, 2.001, 2.016, 2.033]}, "charge_-2": {"change_in_formation_energy_meV": [588, 314, 0, -347, -723], "mean_distance_from_Au_to_its_4_nearest_N_Å": [2.075, 2.079, 2.085, 2.093, 2.101]}, "charge_-3": {"change_in_formation_energy_meV": [543, 294, 0, -346, -746], "mean_distance_from_Au_to_its_2_nearest_N_Å": [2.021, 2.026, 2.029, 2.032, 2.037]}, "(-1/-2)_above_the_valence_band_eV": [2.579, 2.494, 2.411, 2.333, 2.259], "(-2/-3)_above_the_valence_band_eV": [3.305, 3.33, 3.35, 3.351, 3.328]}, "uniaxial_stress_along_[1 0 0]_unless_another_is_named": {"strain_%": [-1.0, 0.0, 1.0], "stress_GPa": [-3.38, 0.0, 3.43], "volume_change_per_unit_strain": 0.46, "band_gap_eV": [5.732, 5.784, 5.831], "charge_-1": {"direction": ["[1 1 0]", null, "[1 0 0]"], "change_in_formation_energy_meV": [-16, 0, -170], "mean_distance_from_Au_to_its_3_nearest_N_Å": [1.997, 2.001, 2.002]}, "charge_-2": {"direction": ["[0 1 0]", null, "[1 0 0]"], "change_in_formation_energy_meV": [-20, 0, -192], "mean_distance_from_Au_to_its_4_nearest_N_Å": [2.086, 2.085, 2.09]}, "charge_-3": {"direction": ["[0 1 0]", null, "[1 0 0]"], "change_in_formation_energy_meV": [-23, 0, -174], "mean_distance_from_Au_to_its_2_nearest_N_Å": [2.029, 2.029, 2.03]}, "(-1/-2)_above_the_valence_band_eV": [2.408, 2.411, 2.39], "(-2/-3)_above_the_valence_band_eV": [3.347, 3.35, 3.368]}}, "run_times": ["HSE06 relaxation and search for lower states of the perfect supercell, in the DFT code (168 atoms): 25 s on one H200.", "HSE06 relaxation and search for lower states, in the DFT code, 3 runs (168 atoms): 27 to 41 s each on one H100.", "HSE06 relaxations and searches for lower states under strain of the perfect supercell, in the DFT code, 4 runs (168 atoms): 36 to 72 s each on one H200.", "HSE06 relaxations and searches for lower states under strain of the perfect supercell, in the DFT code (168 atoms): 38 s on one H100.", "HSE06 relaxations and searches for lower states under strain, in the DFT code, 3 runs (168 atoms): 155 to 287 s each on one H100.", "DD-r²SCAN relaxation and search for lower states of the perfect supercell, in the DFT code (168 atoms): 33 s on one H100.", "DD-r²SCAN relaxation and search for lower states, in the DFT code, 3 runs (168 atoms): 37 to 115 s each on one H100.", "r²SCAN relaxation and search for lower states of the perfect supercell, in the DFT code (168 atoms): 95 s on 8 vCPUs (AMD EPYC).", "r²SCAN relaxation and search for lower states, in the DFT code, 3 runs (168 atoms): 247 to 662 s each on 8 vCPUs (AMD EPYC, AMD EPYC 9755)."]}